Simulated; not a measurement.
{"series": "Selective deposition: HfCl₄ [hafnium tetrachloride] on a layer of each inhibitor on bare Cu(111)", "what_changes": "the inhibitor", "about": "These values are gathered from the members' own records, and the series may have further members that aren't given here. A pair of members is compared in the methods that have both. The methods disagree on it if two put it in opposite orders, each by more than any stated margin, and it's otherwise too close to tell if one is within that margin. Signs are counted likewise. A percentage is null where the mean size is within the margin. Agreement between methods doesn't show that they're right.", "quantities": [{"quantity": "the whole precursor's adsorption energy on the full layer, in eV", "methods_and_checks": ["Plane-wave PAW DFT on slabs in the DFT code. Learned potentials proposed the structures, r²SCAN+rVV10 converged them, and any other method is a single point on those. Energies have no zero-point terms. Each member has the fastest of its searched reactions, by transition-state theory at 250 °C and 10 Pa, so the sort can change along the series. A product can fall back until its by-product leaves, or until a further step uses it up, which is assumed to take a second. An H atom that splits off an arriving molecule on a metal is assumed not to return. The layer is one packing in a small periodic cell, on an ideal slab, and a missing molecule repeats in every cell. A real layer has a range of gaps, and boundaries and dirt, and can spread aside to make room. A co-reactant can also change it, as by hydrolysing a silane's remaining ligands. So these numbers don't say whether a real film grows. No barrier in a layer has been checked against a measurement. Forty cases on layers were searched again, from another seed and with twice the effort. In r²SCAN+rVV10, 76 bound states moved by 0.06 eV on average (5% of the binding), and three were lower by 0.2 to 0.9 eV. 126 reactions' tops moved by 0.15 eV (13% of their mean distance from the gas's level): 12 were lower by 0.2 to 1.3 eV, and 14 higher by 0.2 to 1.0. So the fastest rate at 250 °C moved over a hundredfold on 17 of 75 faces. Both searches share their potentials and their rules for sites, and can miss the same path. These are calculated steps on ideal slabs, and no forecast of whether or where a film grows, even where the methods agree. A rule that we built on such steps called 22 of 50 published cases of selective deposition rightly (44%), where always saying “no selectivity” gets 25."], "members": [{"member": "AcOH [acetic acid]", "r²SCAN+rVV10": -1.05, "rev-vdW-DF2": -0.76, "optB88-vdW": -0.94}, {"member": "BuCCH [1-hexyne]", "r²SCAN+rVV10": -0.31, "rev-vdW-DF2": -0.28}, {"member": "BuCHCH₂ [1-hexene]", "r²SCAN+rVV10": -0.63, "rev-vdW-DF2": -0.52}, {"member": "BuPO₃H₂ [butylphosphonic acid]", "r²SCAN+rVV10": -0.32, "rev-vdW-DF2": -0.27}, {"member": "BuSH [butanethiol]", "r²SCAN+rVV10": -0.3, "rev-vdW-DF2": -0.29, "optB88-vdW": -0.44}, {"member": "CF₃COOH [trifluoroacetic acid]", "r²SCAN+rVV10": -0.39, "rev-vdW-DF2": -0.29, "optB88-vdW": -0.49}, {"member": "EtI [iodoethane]", "r²SCAN+rVV10": -0.52, "rev-vdW-DF2": -0.33, "optB88-vdW": -0.51}, {"member": "EtOH [ethanol]", "r²SCAN+rVV10": -0.37, "rev-vdW-DF2": -0.31, "optB88-vdW": -0.48}, {"member": "EtSH [ethanethiol]", "r²SCAN+rVV10": -0.32, "rev-vdW-DF2": -0.27, "optB88-vdW": -0.42}, {"member": "Et₂S [diethyl sulfide]", "rev-vdW-DF2": -0.7, "optB88-vdW": -0.84}, {"member": "Et₂S₂ [diethyl disulfide]", "r²SCAN+rVV10": -0.79, "rev-vdW-DF2": -0.4, "optB88-vdW": -0.59}, {"member": "HBpin [pinacolborane]", "r²SCAN+rVV10": -0.35, "rev-vdW-DF2": -0.3, "optB88-vdW": -0.46}, {"member": "HCOOH [formic acid]", "r²SCAN+rVV10": -1.77, "rev-vdW-DF2": -1.46, "optB88-vdW": -1.7}, {"member": "Hacac [acetylacetone (enol)]", "r²SCAN+rVV10": -2.15, "rev-vdW-DF2": -1.73, "optB88-vdW": -1.86}, {"member": "HexSH [hexanethiol]", "r²SCAN+rVV10": -0.3, "rev-vdW-DF2": -0.25, "optB88-vdW": -0.39}, {"member": "Hhfac [hexafluoroacetylacetone (enol)]", "r²SCAN+rVV10": -0.45, "rev-vdW-DF2": -0.31, "optB88-vdW": -0.51}, {"member": "Hthd [2,2,6,6-tetramethyl-3,5-heptanedione (enol)]", "r²SCAN+rVV10": -0.55, "rev-vdW-DF2": -0.48}, {"member": "IiPr [1,3-diisopropylimidazol-2-ylidene]", "note": "It binds more strongly beyond a barrier to its entry.", "r²SCAN+rVV10": -0.55, "rev-vdW-DF2": -0.46, "optB88-vdW": -0.68}, {"member": "MeSO₃H [methanesulfonic acid]", "r²SCAN+rVV10": -1.06, "rev-vdW-DF2": -0.91}, {"member": "OctPO₃H₂ [octylphosphonic acid]", "r²SCAN+rVV10": -0.34, "rev-vdW-DF2": -0.28, "optB88-vdW": -0.44}, {"member": "OctSH [1-octanethiol]", "r²SCAN+rVV10": -0.29, "rev-vdW-DF2": -0.29, "optB88-vdW": -0.45}, {"member": "PhCOOH [benzoic acid]", "r²SCAN+rVV10": -0.39, "rev-vdW-DF2": -0.34, "optB88-vdW": -0.5}, {"member": "PhPO₃H₂ [phenylphosphonic acid]", "r²SCAN+rVV10": -0.44, "rev-vdW-DF2": -0.32, "optB88-vdW": -0.51}, {"member": "Si(nBu)(OH)₃ [butyltrihydroxysilane]", "r²SCAN+rVV10": -0.32, "rev-vdW-DF2": -0.22, "optB88-vdW": -0.37}, {"member": "Si(nPr)Cl₃ [trichloro(propyl)silane]", "r²SCAN+rVV10": -0.45, "rev-vdW-DF2": -0.4, "optB88-vdW": -0.58}, {"member": "SiMe₂(nBu)(NMe₂) [butyl(dimethylamino)dimethylsilane]", "note": "It binds more strongly beyond a barrier to its entry.", "rev-vdW-DF2": -0.5}, {"member": "SiMe₂(nOct)(NMe₂) [(dimethylamino)dimethyl(octyl)silane]", "rev-vdW-DF2": -0.38, "optB88-vdW": -0.55}, {"member": "aniline", "r²SCAN+rVV10": -0.32, "rev-vdW-DF2": -0.3, "optB88-vdW": -0.45}, {"member": "benzotriazole", "r²SCAN+rVV10": -0.34, "rev-vdW-DF2": -0.28, "optB88-vdW": -0.44}, {"member": "ethanedithiol [1,2-ethanedithiol]", "r²SCAN+rVV10": -0.72, "rev-vdW-DF2": -0.65}, {"member": "hexyne [3-hexyne]", "r²SCAN+rVV10": -0.96, "rev-vdW-DF2": -0.65, "optB88-vdW": -0.9}, {"member": "imidazole", "r²SCAN+rVV10": -0.46, "rev-vdW-DF2": -0.4, "optB88-vdW": -0.57}, {"member": "nPrCOOH [butanoic acid]", "r²SCAN+rVV10": -0.36, "rev-vdW-DF2": -0.33, "optB88-vdW": -0.5}, {"member": "phenol", "r²SCAN+rVV10": -0.39, "rev-vdW-DF2": -0.35, "optB88-vdW": -0.52}, {"member": "pyridine", "r²SCAN+rVV10": -0.38, "rev-vdW-DF2": -0.34, "optB88-vdW": -0.5}, {"member": "pyrrole", "r²SCAN+rVV10": -1.21, "rev-vdW-DF2": -0.9}, {"member": "tBuCOOH [pivalic acid]", "r²SCAN+rVV10": -0.35, "rev-vdW-DF2": -0.3, "optB88-vdW": -0.46}, {"member": "thiophene", "r²SCAN+rVV10": -0.55, "rev-vdW-DF2": -0.34, "optB88-vdW": -0.5}, {"member": "toluidine [p-toluidine]", "r²SCAN+rVV10": -0.35, "rev-vdW-DF2": -0.31, "optB88-vdW": -0.47}, {"member": "triazole [1,2,4-triazole]", "r²SCAN+rVV10": -1.67, "rev-vdW-DF2": -1.48, "optB88-vdW": -1.7}]}, {"quantity": "the energy of the fastest reaction's top on the full layer, from the reactants, in eV"}, {"quantity": "the whole precursor's adsorption energy on the layer with one molecule missing, in eV", "methods_and_checks": ["Plane-wave PAW DFT on slabs in the DFT code. Learned potentials proposed the structures, r²SCAN+rVV10 converged them, and any other method is a single point on those. Energies have no zero-point terms. Each member has the fastest of its searched reactions, by transition-state theory at 250 °C and 10 Pa, so the sort can change along the series. A product can fall back until its by-product leaves, or until a further step uses it up, which is assumed to take a second. An H atom that splits off an arriving molecule on a metal is assumed not to return. The layer is one packing in a small periodic cell, on an ideal slab, and a missing molecule repeats in every cell. A real layer has a range of gaps, and boundaries and dirt, and can spread aside to make room. A co-reactant can also change it, as by hydrolysing a silane's remaining ligands. So these numbers don't say whether a real film grows. No barrier in a layer has been checked against a measurement. Forty cases on layers were searched again, from another seed and with twice the effort. In r²SCAN+rVV10, 76 bound states moved by 0.06 eV on average (5% of the binding), and three were lower by 0.2 to 0.9 eV. 126 reactions' tops moved by 0.15 eV (13% of their mean distance from the gas's level): 12 were lower by 0.2 to 1.3 eV, and 14 higher by 0.2 to 1.0. So the fastest rate at 250 °C moved over a hundredfold on 17 of 75 faces. Both searches share their potentials and their rules for sites, and can miss the same path. These are calculated steps on ideal slabs, and no forecast of whether or where a film grows, even where the methods agree. A rule that we built on such steps called 22 of 50 published cases of selective deposition rightly (44%), where always saying “no selectivity” gets 25."], "members": [{"member": "AcOH [acetic acid]", "r²SCAN+rVV10": -2.28, "rev-vdW-DF2": -1.82, "optB88-vdW": -2.08}, {"member": "BuCCH [1-hexyne]", "r²SCAN+rVV10": -0.55, "rev-vdW-DF2": -0.47, "optB88-vdW": -0.68}, {"member": "BuCHCH₂ [1-hexene]", "r²SCAN+rVV10": -1.59, "rev-vdW-DF2": -1.17, "optB88-vdW": -1.33}, {"member": "BuPO₃H₂ [butylphosphonic acid]", "r²SCAN+rVV10": -0.49, "rev-vdW-DF2": -0.41, "optB88-vdW": -0.65}, {"member": "BuSH [butanethiol]", "r²SCAN+rVV10": -0.52, "rev-vdW-DF2": -0.45, "optB88-vdW": -0.69}, {"member": "CF₃COOH [trifluoroacetic acid]", "note": "It binds more strongly beyond a barrier to its entry.", "r²SCAN+rVV10": -0.7, "rev-vdW-DF2": -0.48, "optB88-vdW": -0.8}, {"member": "EtI [iodoethane]", "r²SCAN+rVV10": -1.37, "rev-vdW-DF2": -0.95, "optB88-vdW": -1.08}, {"member": "EtOH [ethanol]", "r²SCAN+rVV10": -2.54, "rev-vdW-DF2": -2.11, "optB88-vdW": -2.31}, {"member": "EtSH [ethanethiol]", "r²SCAN+rVV10": -1.2, "rev-vdW-DF2": -0.84, "optB88-vdW": -1.1}, {"member": "Et₂S [diethyl sulfide]", "r²SCAN+rVV10": -1.58, "rev-vdW-DF2": -1.1, "optB88-vdW": -1.23}, {"member": "Et₂S₂ [diethyl disulfide]", "r²SCAN+rVV10": -1.79, "rev-vdW-DF2": -1.53, "optB88-vdW": -1.77}, {"member": "HBpin [pinacolborane]", "r²SCAN+rVV10": -1.62, "rev-vdW-DF2": -1.1, "optB88-vdW": -1.31}, {"member": "HCOOH [formic acid]", "r²SCAN+rVV10": -2.21, "rev-vdW-DF2": -1.85, "optB88-vdW": -2.09}, {"member": "Hacac [acetylacetone (enol)]", "r²SCAN+rVV10": -2.3, "rev-vdW-DF2": -1.89, "optB88-vdW": -2.0}, {"member": "HexSH [hexanethiol]", "r²SCAN+rVV10": -0.49, "optB88-vdW": -0.65}, {"member": "Hhfac [hexafluoroacetylacetone (enol)]", "rev-vdW-DF2": -0.66, "optB88-vdW": -0.85}, {"member": "Hthd [2,2,6,6-tetramethyl-3,5-heptanedione (enol)]", "r²SCAN+rVV10": -1.51, "rev-vdW-DF2": -1.04, "optB88-vdW": -1.18}, {"member": "IiPr [1,3-diisopropylimidazol-2-ylidene]", "r²SCAN+rVV10": -1.58, "rev-vdW-DF2": -1.11, "optB88-vdW": -1.25}, {"member": "MeSO₃H [methanesulfonic acid]", "r²SCAN+rVV10": -2.21, "rev-vdW-DF2": -1.85, "optB88-vdW": -2.13}, {"member": "OctPO₃H₂ [octylphosphonic acid]", "r²SCAN+rVV10": -0.35, "rev-vdW-DF2": -0.3, "optB88-vdW": -0.46}, {"member": "OctSH [1-octanethiol]", "r²SCAN+rVV10": -0.47, "rev-vdW-DF2": -0.51, "optB88-vdW": -0.77}, {"member": "PhCOOH [benzoic acid]", "r²SCAN+rVV10": -0.37, "rev-vdW-DF2": -0.31, "optB88-vdW": -0.47}, {"member": "PhPO₃H₂ [phenylphosphonic acid]", "note": "It binds more strongly beyond a barrier to its entry.", "r²SCAN+rVV10": -0.62, "rev-vdW-DF2": -0.49, "optB88-vdW": -0.73}, {"member": "Si(nPr)Cl₃ [trichloro(propyl)silane]", "r²SCAN+rVV10": -1.51, "rev-vdW-DF2": -1.1, "optB88-vdW": -1.25}, {"member": "SiMe₂(nBu)(NMe₂) [butyl(dimethylamino)dimethylsilane]", "r²SCAN+rVV10": -1.54, "rev-vdW-DF2": -1.05, "optB88-vdW": -1.18}, {"member": "SiMe₂(nOct)(NMe₂) [(dimethylamino)dimethyl(octyl)silane]", "r²SCAN+rVV10": -1.62, "rev-vdW-DF2": -1.18, "optB88-vdW": -1.36}, {"member": "aniline", "r²SCAN+rVV10": -0.38, "rev-vdW-DF2": -0.32, "optB88-vdW": -0.5}, {"member": "benzotriazole", "r²SCAN+rVV10": -1.59, "rev-vdW-DF2": -1.07, "optB88-vdW": -1.32}, {"member": "ethanedithiol [1,2-ethanedithiol]", "r²SCAN+rVV10": -1.25, "rev-vdW-DF2": -1.1, "optB88-vdW": -1.27}, {"member": "hexyne [3-hexyne]", "r²SCAN+rVV10": -1.57, "rev-vdW-DF2": -1.01, "optB88-vdW": -1.14}, {"member": "imidazole", "r²SCAN+rVV10": -0.87, "optB88-vdW": -0.93}, {"member": "nPrCOOH [butanoic acid]", "note": "It binds more strongly beyond a barrier to its entry.", "r²SCAN+rVV10": -0.35, "rev-vdW-DF2": -0.29, "optB88-vdW": -0.46}, {"member": "phenol", "r²SCAN+rVV10": -0.96, "rev-vdW-DF2": -0.44, "optB88-vdW": -0.65}, {"member": "pyridine", "note": "It binds more strongly beyond a barrier to its entry.", "r²SCAN+rVV10": -0.73, "rev-vdW-DF2": -0.6, "optB88-vdW": -0.83}, {"member": "pyrrole", "r²SCAN+rVV10": -2.13, "rev-vdW-DF2": -1.68, "optB88-vdW": -1.82}, {"member": "tBuCOOH [pivalic acid]", "r²SCAN+rVV10": -2.33, "rev-vdW-DF2": -1.8, "optB88-vdW": -1.97}, {"member": "thiophene", "rev-vdW-DF2": -0.3}, {"member": "toluidine [p-toluidine]", "note": "It binds more strongly beyond a barrier to its entry.", "r²SCAN+rVV10": -0.55, "rev-vdW-DF2": -0.44, "optB88-vdW": -0.64}, {"member": "triazole [1,2,4-triazole]", "r²SCAN+rVV10": -1.92, "rev-vdW-DF2": -1.46, "optB88-vdW": -1.69}]}, {"quantity": "the energy of the fastest reaction's top on the layer with one molecule missing, from the reactants, in eV"}]}